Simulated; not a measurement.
{"film": "amorphous In₂O₃", "defect": "one added O", "series": "Added O atoms in amorphous In₂O₃, from site to site", "method": "Plane-wave PAW DFT in our DFT code, at the one k-point (¼, ¼, ¼) and at the film's own fixed lattice. r²SCAN found the structures, with the middle of a smooth cutoff at 330 eV in the searches and then at 540 eV. HSE06, DD-PBE0 and HISS are single points at those structures, at 510 eV. DD-PBE0 has 1/ε∞ = 0.243 of exact exchange, by the film's calculated ε∞, and HISS is a double range-separated hybrid. An even number of electrons was relaxed without spin, and then tested for a lower magnetic state in r²SCAN, but in the hybrids only at a peroxide's saddles with a narrow gap. \"HSE06, relaxed\" is no single point, but has each structure converged again in HSE06. At each charge DFT relaxed starting structures about the site. Where a first round of those gave a form of the wanted sort, with an even number of electrons, a learned potential proposed more. The lowest form of that sort was taken, which needn't be the lowest in the cell. Where hops were searched, it then settled, step by step, into any lower minimum that it reaches with its charge kept, either over less than 0.2 eV or, if that minimum is no hop away, by a way no higher than its lowest hop. The film wasn't annealed about it. At −2 the added O is an oxide ion like the rest, and is taken to be the one that is left over when all O are matched to the perfect film's sites by the least movement. At 0 two O are bonded, as a peroxide. The first starts lay within about 3.5 Å of the chosen O, and were followed wherever they relaxed to. The charge −1, which has one hole within 4.2 Å of the added O, was searched from their forms. A single hole counts as trapped if two atoms have at least 0.45 of its spin in r²SCAN, by Hirshfeld's moments. r²SCAN tends to spread a hole, and to distort the film too little about it. It may find none where a hybrid would, and the hybrids' single points may bind one too weakly. That, or a missed form, would make the correlation energy U too low. So a hole was also relaxed in HSE06 directly, with the metals pushed back from one O near the defect, and the spin set there. It began from r²SCAN's lowest minimum, or from the form with no hole, and r²SCAN's starts may include its result. In \"HSE06, relaxed\", levels and comparisons between sites take the lower of the two forms, unless that hole went over 4.2 Å away. Where it's over 0.1 eV the lower, those comparisons leave out the other methods' values that involve this charge, as a film's means always do. They leave out those values in every method where HSE06's hole didn't stay at the defect, and r²SCAN's lies over 0.2 eV above one that spread or went elsewhere. A hop moves the defect by over 1.5 Å, or changes which anions are bonded to each other. It keeps its charge all the way, and in r²SCAN has a barrier back of at least 0.15 eV. Ways on which the charge leaves for a band weren't aimed at, and don't count. An oxide ion often moves by pushing on the next, so any O within 3 Å of it may make that move. But where the spare's own place moves no more than 1.5 Å, it's called a rearrangement, and isn't ranked among the ion's hops. A peroxide's paths were searched without spin, so a lower one on which its two holes part would be missed. A hop's barrier is r²SCAN's highest saddle over the start, with no zero-point energy or correction for images. Where it has several, those within 0.1 eV of that one were tested too, and some lower ones, as where its prefactor is large. So was every saddle at which a peroxide's bond is over 1.6 Å long, or shared with a third O, as the hybrids raise those. Its rate adds the waiting time over any of them that lengthens the wait by a quarter or more in some method. An untested one may still be the slowest. A rate is along that one way, and counts no time in any minimum but the start. A hop's end may fall further. A single hop may be undone, so these aren't the activation energies of diffusion. Climbing-image nudged elastic bands (NEBs) ran towards the likeliest neighbouring minima. A saddle was sought at each hump, and any that converged was relaxed down both sides, until saddles, or NEBs with no hump, joined the two ends, or a few rounds had run. The lowest hops found are given, with each sort of end in turn. Rates are from harmonic transition-state theory with quantum modes and no thermal expansion, times Skodje and Truhlar's tunnelling factor for a parabolic barrier. A prefactor is one saddle's rate divided by exp(−barrier/kT), so it includes the zero-point energy, which the barrier leaves out. Every method's rate has r²SCAN's prefactor, in which any other mode within 15 cm⁻¹ of zero counts as 15. The modes are the whole cell's, at the lower cutoff. Structures and charges are r²SCAN's. A way that was still unjoined after a few rounds of NEBs was dropped, unless those put it under every joined hop, in which case more were run. In, Ga and Zn count as bonded to O, F or N within 2.65, 2.35 and 2.5 Å, and to Cl within 0.35 more. Two anions are bonded within 2.1 Å, or 2.3 with Cl. A metal's count of O leaves out an added O₂. Its bond to O is broken or made if it passes that length by 0.15 Å on both sides.", "film's_making": "The film is modelled by 7 cubic, periodic and stoichiometric cells of 180 atoms, with no surface and no hydrogen of their own. A learned potential cooled each from a melt, at 30 K/ps from 1,900 to 700 K, at no pressure. Most compositions were cooled more slowly, but those like this one then tend to crystallise. 5 more of this film's cells were dropped for beginning to crystallise. r²SCAN relaxed the cells to zero pressure, though a cube keeps a shear stress of about 1 GPa, and aged them: it put a vacancy (neutral, and +2) or a proton at each O, or a hydride beside each metal atom, relaxed, undid that and relaxed again, and kept any form that was over 0.04 eV lower with no O–O or metal–metal bond. A wider search can still find lower ones. A sputtered or ALD film isn't made so, and its structure may differ.", "known_errors": "At 14 sites of seven such defects in two compositions, r²SCAN's search was repeated with about twice the starts and paths. Two, of F and Cl in an O's place, found lower starts and hadn't ended. Of the others' 14 lowest barriers, eight stayed within 0.05 eV, and six fell, by 3 to 23%, so a lower hop is often missed. Converged again in cells four times as large, in r²SCAN at the lower cutoff, 13 barriers moved by 0.06 eV (root mean square; 4% of their mean), and one of them by about 20%. Another, which moves 26 atoms, didn't converge there. At the same structures, 94 r²SCAN barriers, none of them O₂'s, differed in VASP by 0.05 eV (root mean square; 4% of their mean), and the oxide ion's by 9%. Against the RPA at the same structures, 131 barriers of F, Cl, N₂ and the oxide ion differed by 8% in r²SCAN, 4% in HSE06, 5% in DD-PBE0 and 14% in HISS (root mean squares, over their mean of 1.3 eV). But 31 of a peroxide were on average 5% under the RPA's in r²SCAN, and 28% over it in HSE06, 33% in DD-PBE0 and 55% in HISS. These defects' prefactors weren't tested, and nor was the harmonic approximation.", "lab_check": "We know of no measured barrier or rate that is surely this defect's, so these values are unchecked.", "cell": {"atoms": "In72 O108", "side_Å": 13.45, "film's_density_g/cm³": 6.77}, "site": "cell 6, site 78, an O that was chosen at random, apart from its cell's others", "charges": [{"charge": "−2", "start": {"it_is": "an oxide ion", "its_anions": [{"atom": "O", "its_metals_(and_how_many_O_each_has)": "In at 2.16 Å (6 O), In at 2.18 Å (5 O), In at 2.20 Å (6 O), In at 2.27 Å (6 O)", "Bader_charge_e": -1.31}]}, "search": "22 relaxations at neighbouring places, 12 NEBs and 14 saddles, some of which may be the same", "hops": [{"hop": "the spare oxide ion moves on", "found_by": "the search from cell 6, site 162, which reached this same start", "the_spare's_place_moves,_whichever_O_takes_it,_by_Å": 4.64, "saddles_on_the_way": 2, "film's_change": {"furthest_move": "O by 2.35 Å", "move_over_0.5_Å": "5 O and 1 In", "bonds_broken": "4 In–O", "bonds_made": "4 In–O"}, "saddle": {"its_unstable_mode_moves_most": "O", "moving_O's_metals": "In at 2.13 Å (6 O), In at 2.18 Å (6 O), In at 2.19 Å (5 O)", "atoms_within_3.5_Å_of_the_moving_O_xyz": "O 0.00 0.00 0.00; In 0.22 -1.13 1.78; In 0.20 1.56 -1.51; In -1.83 -0.95 -0.75; O -0.96 0.11 -2.40; O -0.87 -2.45 0.37; O 2.35 1.14 -0.97; In 2.24 -0.90 -1.48; O -0.77 0.47 2.68; In -1.63 1.93 1.34; O -0.36 2.92 -0.12; O 2.15 0.27 2.00; O -2.98 0.34 0.50; O 1.02 -2.44 -2.15", "imaginary_wavenumber_cm⁻¹": 134}, "end": {"it_is": "an oxide ion", "its_anions": [{"atom": "O", "its_metals_(and_how_many_O_each_has)": "In at 2.15 Å (6 O), In at 2.19 Å (5 O), In at 2.25 Å (6 O), In at 2.38 Å (5 O)", "Bader_charge_e": -1.28}]}, "end_over_the_start_eV": {"r²SCAN": 1.28, "HSE06": 1.44, "DD-PBE0": 1.43, "HISS": 1.73}, "barrier_eV": {"r²SCAN": 1.47, "HSE06": 1.61, "DD-PBE0": 1.6, "HISS": 1.87}, "barrier's_range_across_methods": {"eV": 0.4, "percent_of_their_mean": 25}, "zero-point_change_eV": -0.07, "rates": {"100 °C": {"prefactor_THz": 520.0, "log10_of_the_rate_per_second": {"r²SCAN": -5.1, "HSE06": -7.0, "DD-PBE0": -6.9, "HISS": -10.5}, "range_in_decades": 5.4}, "250 °C": {"prefactor_THz": 430.0, "log10_of_the_rate_per_second": {"r²SCAN": 0.5, "HSE06": -0.9, "DD-PBE0": -0.8, "HISS": -3.4}, "range_in_decades": 3.8}, "400 °C": {"prefactor_THz": 400.0, "log10_of_the_rate_per_second": {"r²SCAN": 3.6, "HSE06": 2.6, "DD-PBE0": 2.6, "HISS": 0.6}, "range_in_decades": 3.0}}, "notes": ["At the end, relaxing in HSE06 led to another structure, with a move of 1.1 Å, so that has no value."]}, {"hop": "the spare oxide ion moves on", "the_spare's_place_moves,_whichever_O_takes_it,_by_Å": 1.77, "saddles_on_the_way": 2, "film's_change": {"furthest_move": "O by 1.77 Å", "move_over_0.5_Å": "11 O and 2 In", "bonds_broken": "8 In–O", "bonds_made": "8 In–O"}, "saddle": {"its_unstable_mode_moves_most": "O", "moving_O's_metals": "In at 2.12 Å (6 O), In at 2.13 Å (6 O), In at 2.13 Å (6 O)", "atoms_within_3.5_Å_of_the_moving_O_xyz": "O 0.00 0.00 0.00; In 1.29 -0.89 1.43; In 0.49 -0.78 -1.92; In -1.43 1.55 -0.29; O 1.87 -1.81 -0.52; O -1.13 0.53 -2.37; O -2.45 0.17 1.07; In -1.91 -1.91 0.36; O -0.14 -2.60 1.35; O -0.15 2.71 1.13; O -0.74 -2.53 -1.35; O 2.47 1.06 1.52; O 0.29 -0.15 3.15; O 1.73 1.98 -2.07; In 2.86 1.98 -0.37", "imaginary_wavenumber_cm⁻¹": 70}, "end": {"it_is": "an oxide ion", "its_anions": [{"atom": "O", "its_metals_(and_how_many_O_each_has)": "In at 2.16 Å (6 O), In at 2.17 Å (6 O), In at 2.23 Å (6 O), In at 2.35 Å (6 O)", "Bader_charge_e": -1.29}]}, "end_over_the_start_eV": {"r²SCAN": 1.39, "HSE06": 1.63, "DD-PBE0": 1.62, "HISS": 1.99}, "barrier_eV": {"r²SCAN": 1.56, "HSE06": 1.8, "DD-PBE0": 1.79, "HISS": 2.14}, "barrier's_range_across_methods": {"eV": 0.58, "percent_of_their_mean": 32}, "zero-point_change_eV": -0.07, "rates": {"100 °C": {"prefactor_THz": 31.0, "log10_of_the_rate_per_second": {"r²SCAN": -7.6, "HSE06": -10.8, "DD-PBE0": -10.6, "HISS": -15.5}, "range_in_decades": 7.9}, "250 °C": {"prefactor_THz": 22.0, "log10_of_the_rate_per_second": {"r²SCAN": -1.7, "HSE06": -4.0, "DD-PBE0": -3.9, "HISS": -7.3}, "range_in_decades": 5.6}, "400 °C": {"prefactor_THz": 19.0, "log10_of_the_rate_per_second": {"r²SCAN": 1.6, "HSE06": -0.2, "DD-PBE0": -0.1, "HISS": -2.8}, "range_in_decades": 4.4}}, "notes": ["Much of the cell rearranges on the way, so its barrier and prefactor may depend strongly on the cell's size."]}, {"hop": "the spare oxide ion moves on", "the_spare's_place_moves,_whichever_O_takes_it,_by_Å": 4.08, "saddles_on_the_way": 1, "film's_change": {"furthest_move": "O by 2.65 Å", "move_over_0.5_Å": "6 O and 1 In", "bonds_broken": "5 In–O", "bonds_made": "6 In–O"}, "saddle": {"its_unstable_mode_moves_most": "O", "moving_O's_metals": "In at 2.04 Å (5 O), In at 2.08 Å (5 O), In at 2.21 Å (5 O)", "atoms_within_3.5_Å_of_the_moving_O_xyz": "O 0.00 0.00 0.00; In 1.33 -1.50 -0.35; In -1.74 -0.55 0.99; In 1.18 1.83 0.38; O 2.57 0.40 -0.19; O -0.56 2.43 -0.85; O -0.50 -1.82 2.13; O -2.83 0.45 -0.60; O -2.05 1.41 1.82; In -1.78 1.29 -2.18; O -0.13 -3.07 -0.52; O 1.75 -1.08 -2.39", "imaginary_wavenumber_cm⁻¹": 66}, "end": {"it_is": "an oxide ion", "its_anions": [{"atom": "O", "its_metals_(and_how_many_O_each_has)": "In at 2.11 Å (5 O), In at 2.16 Å (6 O), In at 2.21 Å (6 O), In at 2.52 Å (6 O)", "Bader_charge_e": -1.28}]}, "end_over_the_start_eV": {"r²SCAN": 1.04, "HSE06": 1.2, "DD-PBE0": 1.19, "HISS": 1.46}, "barrier_eV": {"r²SCAN": 1.72, "HSE06": 1.67, "DD-PBE0": 1.68, "HISS": 1.74}, "barrier's_range_across_methods": {"eV": 0.09, "percent_of_their_mean": 5}, "zero-point_change_eV": 0.02, "rates": {"100 °C": {"prefactor_THz": 1.7, "log10_of_the_rate_per_second": {"r²SCAN": -11.0, "HSE06": -10.3, "DD-PBE0": -10.4, "HISS": -11.2}, "range_in_decades": 1.2}, "250 °C": {"prefactor_THz": 1.9, "log10_of_the_rate_per_second": {"r²SCAN": -4.3, "HSE06": -3.8, "DD-PBE0": -3.9, "HISS": -4.5}, "range_in_decades": 0.8}, "400 °C": {"prefactor_THz": 2.0, "log10_of_the_rate_per_second": {"r²SCAN": -0.6, "HSE06": -0.2, "DD-PBE0": -0.3, "HISS": -0.7}, "range_in_decades": 0.6}}}], "barriers_of_the_other_hops_that_were_found,_in_r²SCAN_at_the_lower_cutoff_eV": [1.78, 1.89, 2.52], "notes": ["In relaxed HSE06, another charge's lowest form lies under the top of every hop that was found, so it may sooner change its charge. Doing so in place may take more."]}, {"charge": "0", "start": {"it_is": "a peroxide ion", "bonds": ["O–O at 1.512 Å"], "its_anions": [{"atom": "O", "its_metals_(and_how_many_O_each_has)": "In at 2.18 Å (6 O), In at 2.49 Å (6 O), In at 2.54 Å (6 O)", "Bader_charge_e": -0.71}, {"atom": "O", "its_metals_(and_how_many_O_each_has)": "In at 2.11 Å (6 O), In at 2.36 Å (6 O), In at 2.45 Å (6 O)", "Bader_charge_e": -0.74}]}, "search": "36 relaxations at neighbouring places, 20 NEBs and 22 saddles, some of which may be the same", "hops": [{"hop": "the O–O bond passes to another pair of O", "saddles_on_the_way": 1, "film's_change": {"furthest_move": "O by 2.25 Å", "move_over_0.5_Å": "7 O", "bonds_broken": "4 In–O", "bonds_made": "7 In–O"}, "saddle": {"its_unstable_mode_moves_most": "O", "bonds": ["O–O at 1.972 Å", "O–O at 1.855 Å"], "its_anions": [{"atom": "O", "its_metals_(and_how_many_O_each_has)": "In at 2.02 Å (5 O), In at 2.18 Å (6 O), In at 2.23 Å (7 O)", "Bader_charge_e": -1.08}, {"atom": "O", "its_metals_(and_how_many_O_each_has)": "In at 2.19 Å (6 O), In at 2.24 Å (7 O), In at 2.36 Å (7 O), In at 2.38 Å (6 O)", "Bader_charge_e": -1.0}, {"atom": "O", "its_metals_(and_how_many_O_each_has)": "In at 2.10 Å (6 O), In at 2.28 Å (7 O), In at 2.42 Å (7 O)", "Bader_charge_e": -0.71}], "moving_O's_metals": "In at 2.10 Å (6 O), In at 2.28 Å (7 O), In at 2.42 Å (7 O)", "atoms_within_3.5_Å_of_the_moving_O_xyz": "O 0.00 0.00 0.00; O -1.35 -0.04 -1.27; O 1.12 0.11 1.62; In -1.75 -0.91 0.71; In 0.77 -0.82 -1.98; In 1.73 1.68 0.16; O 2.40 0.37 -1.44; O -1.77 0.79 2.14; O 0.20 2.76 -0.98; O 1.70 -2.38 -0.56; In 2.36 -1.46 1.30; In -1.25 1.96 -2.27; O -1.38 -2.99 0.12; In 0.11 1.31 3.13; O 0.81 2.78 1.80", "imaginary_wavenumber_cm⁻¹": 290}, "end": {"it_is": "a peroxide ion", "bonds": ["O–O at 1.490 Å"], "its_anions": [{"atom": "O", "its_metals_(and_how_many_O_each_has)": "In at 2.21 Å (7 O), In at 2.29 Å (6 O), In at 2.34 Å (7 O)", "Bader_charge_e": -0.74}, {"atom": "O", "its_metals_(and_how_many_O_each_has)": "In at 2.11 Å (7 O), In at 2.17 Å (7 O)", "Bader_charge_e": -0.71}]}, "end_over_the_start_eV": {"r²SCAN": 0.45, "HSE06": 0.49, "DD-PBE0": 0.49, "HISS": 0.57}, "barrier_eV": {"r²SCAN": 1.0, "HSE06": 1.35, "DD-PBE0": 1.36, "HISS": 1.67}, "barrier's_range_across_methods": {"eV": 0.66, "percent_of_their_mean": 49}, "zero-point_change_eV": -0.04, "rates": {"100 °C": {"prefactor_THz": 14.0, "log10_of_the_rate_per_second": {"r²SCAN": -0.4, "HSE06": -5.1, "DD-PBE0": -5.2, "HISS": -9.4}, "range_in_decades": 9.0}, "250 °C": {"prefactor_THz": 12.0, "log10_of_the_rate_per_second": {"r²SCAN": 3.4, "HSE06": 0.0, "DD-PBE0": 0.0, "HISS": -3.0}, "range_in_decades": 6.4}, "400 °C": {"prefactor_THz": 11.0, "log10_of_the_rate_per_second": {"r²SCAN": 5.5, "HSE06": 2.9, "DD-PBE0": 2.9, "HISS": 0.6}, "range_in_decades": 5.0}}, "notes": ["At the end, relaxing in HSE06 led to another structure, with a move of 0.6 Å, so that has no value."]}], "barriers_of_the_other_hops_that_were_found,_in_r²SCAN_at_the_lower_cutoff_eV": [1.11, 1.16, 1.65, 1.72], "notes": ["r²SCAN's search also met a minimum 0.16 eV under the start, with the defect 3.3 Å away and 6 of the atoms moved by over 0.5 Å.", "In r²SCAN, HSE06, DD-PBE0, HISS and relaxed HSE06, another charge's lowest form lies under the top of every hop that was found, so it may sooner change its charge in a film that has free electrons. Doing so in place may take more."]}], "note_on_the_runs": "A run of rough relaxations has up to four, with the time of all and the steps of the longest.", "run_times": ["rough r²SCAN relaxations of a search, in our DFT code, 21 runs (181 atoms): 386 to 3,083 s each on 4 vCPUs (AMD EPYC, Intel Xeon).", "rough r²SCAN bands, with their saddles and descents, in our DFT code, 44 runs (181 atoms): 310 to 9,481 s each on 4 vCPUs (AMD EPYC, AMD EPYC 9755, Intel Xeon).", "r²SCAN saddle search and single point, in our DFT code, 5 runs (181 atoms): 230 to 576 s each on 8 vCPUs (AMD EPYC, AMD EPYC 9755, Intel Xeon).", "single points in HSE06, DD-PBE0, HISS, with the search for lower states, in our DFT code, 10 runs (181 atoms): 38 to 79 s each on one H100.", "HSE06 saddle search and single point, in our DFT code, 5 runs (181 atoms): 29 to 34 s each on one H100.", "r²SCAN relaxation and single point, in our DFT code, 5 runs (181 atoms): 233 to 356 s each on 8 vCPUs (AMD EPYC, AMD EPYC 9755, Intel Xeon).", "HSE06 relaxation and single point, in our DFT code, 5 runs (181 atoms): 21 to 26 s each on one H100.", "the whole cell's rough r²SCAN force constants, by finite differences, in our DFT code, 8 runs (181 atoms): 212 to 288 s each on one H100."]}